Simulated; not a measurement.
{"capacitor": "A film of polar (Pca2₁) HfO₂ (111), 6 cation planes thick, at the polar bulk's lattice, between Ru(0001) electrodes, polarised upwards, with one O vacancy just above cation plane 4 (by its place in the cubic fluorite), on a site that is threefold in the bulk", "model": "It's a periodic stack at 0 K, which starts as one domain with abrupt, coherent interfaces, though the search may move their outermost anions. One slab of the electrode joins the film's top to the next image's bottom, which shorts the capacitor. The cell's area is 44.9 Å², each plane has 4 of the film's cations, and the electrodes are strained onto it. Unless a change is named, the film starts stoichiometric, with each face ending in a whole plane of O, one for each outermost cation. Its polar axis is at about 55° to its normal. Polarisation is counted from the cubic fluorite's, with every O kept between its two planes of cations.", "method": "Plane-wave PAW DFT in VASP 6.6.1 at 520 eV, with 4 irreducible k-points, Gaussian smearing of 0.15 eV and no spin. For each face the learned potential PET-MAD proposed structures, from a basin-hopping search of the registry and the outermost atoms' places, at one orientation of the electrode. Where it found several low ones, they were ranked by three DFT steps each, in a film of 4 cation planes whose middle was held as in the bulk. The whole stack's atoms and its third cell vector were then relaxed in r²SCAN+rVV10, with PET-MAD proposing the steps. Every other method is a single point on that structure. In that relaxed stack PET-MAD tried 2 anions to take. After three DFT steps its best starts had 0.19 eV, 0.00 eV and 0.18 eV (from the unrelaxed site) over the one that was relaxed in r²SCAN+rVV10, as a neutral cell. The defect repeats every 45 Å² (2.2×10¹⁴ cm⁻²), with its nearest image 7.1 Å away. A defect can trade electrons with the electrodes, and a charged one is then a sheet of charge, which can cost more than a dilute one would. The O goes to O₂ at 0 K, with no zero-point energy or correction of the molecule's binding. Where atoms took each other's sites, the defect is given where it ended. The emptied site is carried with the cation planes beside it. The bands' shifts are those of the electrostatic potential at the cations. A barrier is the distance from the Fermi level to the film's band edge, extrapolated to its outermost cations along the straight line of the electrostatic potential at its middle's atoms, whose slope is the field. In a polar (001) fluorite that line is fitted with a tail from each face, which falls to 31% a plane, so its field is the one that the middle would have without the faces' distortions. r²SCAN+rVV10's edges are those of a crystal that repeats the film's middle, on a Γ-centred mesh and without spin–orbit coupling. A layer's offset is null where it lacks a fifth or more of the bulk's anions.", "known_errors": "These energies have no measured values to be checked against. Faces of nearly the same energy can have very different barriers, and the search can miss a lower one. Between HfO₂, Hf₀.₅Zr₀.₅O₂ and ZrO₂ on one electrode, beyond the usual shift between those films, 30% of the barriers differed by over 0.25 eV (14% of their mean), and the worst by 2.5 eV, which can reverse the change on switching. So such a difference may come from the face that was found, and not from the film or electrode.", "numerical_checks": "The relaxation took 12 DFT points, and left a largest force of 0.029 eV/Å. A single point with spin, repeated with a tighter tolerance as it hadn't settled, ended with no moment over 0.05 µB.", "doubts": ["Some of these results are doubtful; see the notes after them."], "the_film's_bulk": {"lattice": "stress-free", "atoms_in_its_cell": 12, "that_cell's_r²SCAN+rVV10_edges_A": [5.221, 5.012, 5.035], "angles_deg": [90.0, 90.0, 90.0], "gaps_eV": {"r²SCAN+rVV10": 4.95, "PBEsol": 4.36, "LDA": 4.28, "RPBE": 4.54, "TASK": 5.82, "HSE06": 6.12}, "the_polar_phase's_r²SCAN+rVV10_polarisation_across_the_film_uC_per_cm2": 32.0, "its_PBEsol_optical_permittivity": 5.09}, "the_electrodes": {"crystal": "hcp Ru", "face": "Ru(0001)", "r²SCAN+rVV10_bulk_a_b_c_A": [2.699, 2.699, 4.255], "principal_strains_to_fit_the_film_percent": [2.1, -0.5], "atomic_planes": 6, "atoms_in_its_first_plane": {"Ru": 7}}, "energy_to_make_it_eV": {"r²SCAN+rVV10": 6.65, "PBEsol": 6.1, "LDA": 6.4, "RPBE": 5.94, "the_methods_agree_in_sign": "yes", "PBEsol_on_a_finer_k-mesh": 6.11}, "without_the_defect": {"outcome": "It stays polar, with 108% of the bulk's polarisation across its middle.", "r²SCAN+rVV10_barriers_at_the_bottom_and_top_eV": {"for_electrons": [2.12, 2.32], "for_holes": [2.83, 2.62]}, "r²SCAN+rVV10_upward_field_MV_per_cm": 1.4}, "r²SCAN+rVV10_surroundings": {"the_emptied_site": {"height_above_the_bottom_cation_plane_A": 8.53, "its_nearest_atoms_before_A": "Hf 2.03; Hf 2.11; Hf 2.15; O 2.51; O 2.70; O 2.73; O 2.77; O 2.79", "and_after_A": "O 1.56; O 1.81; Hf 1.93; O 2.11; Hf 2.14; Hf 2.51; O 2.68; O 2.71"}, "electrons_that_the_electrode's_own_atoms_gain_at_the_bottom_and_top_by_Bader": [0.4, 0.26], "cation_planes_from_the_bottom": {"height_A": [0.0, 2.98, 5.86, 8.76, 11.71, 14.65], "cations'_offset_above_their_layer's_anions_A": [0.01, 0.03, -0.01, 0.13, 0.26, 0.34], "that_offset_in_the_bulk_A": [0.17, 0.17, 0.17, 0.17, 0.17, 0.17], "states_at_the_Fermi_level_per_eV_and_cation": [0.1, 0.0054, 0.00039, 0.0004, 0.0084, 0.16], "cations'_mean_Bader_charge_e": [2.54, 2.65, 2.67, 2.65, 2.65, 2.46], "that_offset_without_the_defect_A": [0.16, 0.18, 0.18, 0.18, 0.18, 0.23], "the_defect's_shift_of_the_bands_against_the_Fermi_level_eV": [-0.34, -0.8, -1.23, -0.98, -0.6, -0.12]}}, "r²SCAN+rVV10_structure": {"formula": "O47Hf24Ru42", "cell_A": [[-3.471, 6.199, 0.0], [-7.237, 0.0, 0.0], [0.702, -1.429, 30.635]], "only_these_atoms_are_printed": "those within 4.5 Å of the defect", "the_emptied_site_x_y_z_A": [-5.47, 5.31, 8.53], "atoms_x_y_z_A": "O -5.21 5.28 5.29; O -8.52 5.28 5.31; Hf -3.33 4.36 5.86; Hf -6.86 4.26 5.88; Hf -1.54 1.20 5.97; O -6.99 0.26 6.45; O -3.45 0.59 6.52; O -5.06 3.15 6.62; O -8.93 3.17 6.78; O -6.70 4.53 7.96; O -5.32 1.18 8.09; O -3.57 4.51 8.11; O -1.60 0.83 8.14; Hf -3.57 0.23 8.67; Hf -5.20 3.19 8.73; Hf -7.01 0.23 8.77; Hf -8.92 3.30 8.88; O -3.38 2.21 9.25; O -7.09 2.47 9.44; O -8.74 5.26 9.48; O -0.52 0.23 10.59; O -4.74 3.75 10.62; O -3.22 0.04 10.73; Hf -3.54 2.07 11.50; Hf -8.61 5.27 11.74; Hf -5.13 5.29 11.94; O -6.90 4.06 12.17"}, "notes_on_the_results": {"doubts": ["Atoms near the defect ended up to 1.2 Å from their sites, so the energy includes their moving, and it may be spread over several sites.", "Atoms of the film over 6 Å from the defect moved by up to 0.8 Å, so the energy includes a change in the film itself."]}, "run_times": ["r²SCAN+rVV10 relaxation of the film's bulk crystal in VASP (12 atoms): 676 s on 32 vCPUs (AMD EPYC).", "r²SCAN+rVV10, PBEsol, LDA, RPBE, TASK band edges of the film's bulk crystal in VASP (12 atoms): 71 s on 32 vCPUs (AMD EPYC).", "HSE06 band edges of the film's bulk crystal in VASP (12 atoms): 1,942 s on 32 vCPUs (AMD EPYC).", "r²SCAN+rVV10 Berry phases and PBEsol optical permittivity of the film's bulk crystal in VASP (12 atoms): 841 s on 32 vCPUs (AMD EPYC).", "r²SCAN+rVV10 relaxation of an electrode's bulk crystal in VASP (2 atoms): 217 s on 16 vCPUs (AMD EPYC).", "r²SCAN+rVV10 relaxation and single points of a molecule in VASP (2 atoms): 313 s on 16 vCPUs (AMD EPYC).", "search for an interface's structure with the learned potential PET-MAD, 2 runs (78 atoms): 423 to 440 s each on 32 vCPUs (AMD EPYC).", "first relaxation of a capacitor with the learned potential PET-MAD, 5 runs (90 to 114 atoms): 12 to 22 s each on 8 vCPUs (AMD EPYC, Intel Xeon).", "r²SCAN+rVV10 relaxation of a capacitor in VASP, with steps from PET-MAD, 9 runs (90 to 114 atoms): 1,089 to 4,078 s each on 32 vCPUs (AMD EPYC, Intel Xeon).", "search for a defect's site with the learned potential PET-MAD (114 atoms): 119 s on 32 vCPUs (Intel Xeon).", "r²SCAN+rVV10 single point of a capacitor in VASP, with Bader charges by critic2, 2 runs (113 to 114 atoms): 981 to 1,114 s each on 32 vCPUs (Intel Xeon).", "PBEsol, LDA, RPBE single points of a capacitor in VASP, 2 runs (113 to 114 atoms): 818 to 890 s each on 32 vCPUs (AMD EPYC).", "PBEsol single point of a capacitor in VASP, 2 runs (113 to 114 atoms): 1,160 to 1,226 s each on 32 vCPUs (AMD EPYC).", "r²SCAN+rVV10 single point of a capacitor with spin in VASP, 2 runs (113 to 114 atoms): 2,853 to 2,941 s each on 32 vCPUs (Intel Xeon).", "tighter r²SCAN+rVV10 single point of a capacitor with spin in VASP (113 atoms): 4,345 s on 32 vCPUs (AMD EPYC).", "TASK single point of a capacitor in VASP (114 atoms): 1,049 s on 32 vCPUs (AMD EPYC).", "r²SCAN+rVV10 band edges and Berry phase of a crystal that repeats the film's middle in VASP (12 atoms): 80 s on 32 vCPUs (Intel Xeon)."]}